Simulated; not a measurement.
{"subject": "a clean grain boundary", "material": "MoSi2 (C11b)", "boundary": "(312) twin boundary", "method": "Plane-wave PAW DFT in our DFT code, at 0 K, without vibrations or spin–orbit coupling. The cell is a periodic bicrystal of 78 atoms, with two equivalent boundaries about 13 Å apart. r²SCAN relaxed its atoms (to 0.01 eV/Å, from a shaken start in place of the program's test for saddles) and its third vector, with the other two held at r²SCAN's bulk lattice. The boundary's energy is the bicrystal's excess over the perfect crystal, on the same k-points in the plane. The work of separation is the energy to part one boundary into two faces in the same repeat, so it has no plastic work and no larger reconstruction. The faces are as the cut leaves them, and may keep part of the boundary. r²SCAN relaxed the faces on a coarser mesh, and their energy is on the bicrystal's. The values in PBEsol and RPBE are single points on r²SCAN's structures, scaled evenly to each method's own bulk volume. The bicrystal's mesh has 80 k-points, a Gaussian smearing of 0.15 eV is extrapolated to none, and the smooth cutoff's middle is 450 eV in r²SCAN, 450 eV in PBEsol and 450 eV in RPBE. The search for lower electronic states was on for these energies.", "search": "Potentials only proposed the structures. 1,190 trials, many with annealing, varied the grains' slide and the boundary's number of atoms, in repeats of up to 2 coincidence cells, at the crystal's own composition. Most ran on the learned potential NEP89, and the learned potential PET-MAD ranked the best. The first two searches, which were independent, ended on the same energy. r²SCAN relaxed 5 candidates, and this is the lowest that ended soundly, or the simplest within 0.003 J/m² plus 0.7% of it. The cut is the weakest that the potential found among 62 flat and wavy ones.", "lab_check": "Our energies of conducting compounds' boundaries have no lab check, as we found no usable measurement.", "our_tests": "These are of samples from all our crystals. Of 62 boundaries searched again, about three times as long and from other seeds, 4 fell by 3 to 5% in energy and no other by over 1%. In 30, grains 1.7 times as thick changed the energy by 1.3% on average (at most 6.5%), and the excess volume by 0.03 Å (10% of its mean). Relaxing 13 again, with no symmetry and the program's own tolerances and test for saddles, left 12 within 0.5%, while one grain of the other transformed. On six, VASP's r²SCAN was within 3% of our DFT code's in the work of separation, and in the energy within 4%, or 0.003 J/m² for a twin of 0.02.", "doubts": ["Its work of separation is an upper bound, as a larger repeat or a further search may find a weaker cut."], "geometry": {"relation": "The upper grain is the lower one turned by 180° about the boundary's normal.", "disorientation_deg": 47, "lower_grain's_directions": {"x": "[1-1-1]"}, "r²SCAN_lattice_constants_A": [3.202, 3.202, 7.818], "in_series": ["twins by 180° about the boundary's normal"]}, "boundary_energy_J_m2": {"r²SCAN": 2.156, "PBEsol": 2.21, "RPBE": 1.959}, "work_of_separation_J_m2": {"r²SCAN": 2.74, "PBEsol": 3.08, "RPBE": 2.31}, "agreement": "The methods agree on the sign of the boundary's energy, and span 12% of r²SCAN's value. The methods agree on the sign of the work of separation, and span 28% of r²SCAN's value.", "r²SCAN_form": {"about": "A bond joins unlike atoms within 3.28 Å, so any between like atoms go uncounted. An atom is disturbed if its nearest shells, of twelve or more atoms, lie, as a root mean square, over a tenth of the shortest bond from their places in either grain. A hole's radius is the distance from its middle to the nearest nucleus. Counts are for one boundary.", "excess_volume_A3_per_A2": 0.32, "repeat_in_coincidence_cells": 1, "repeat's_area_A2": 40.9, "the_boundary's_plane_is": "a glide plane", "disturbed_atoms_per_nm2": 44.0, "net_bonds_missing_per_nm2": 14.7, "bonds_cut_in_separation_per_nm2": 14.7, "shortest_distances_A": {"bicrystal": {"Mo–Mo": 3.12, "Mo–Si": 2.42, "Si–Si": 2.42}, "bulk": {"Mo–Mo": 3.2, "Mo–Si": 2.6, "Si–Si": 2.58}}, "roomiest_hole's_radius_A": {"bicrystal": 2.19, "bulk": 1.73}}, "r²SCAN_sites": {"about": "The 10 most disturbed of the boundary's unlike sites, and then the bulk's.", "columns": ["element", "height_over_the_boundary_A", "in_each_repeat", "bonds", "shortest_bond_A", "mean_bond_A", "voronoi_volume_A3", "bader_charge_e"], "rows": [["Si", 1.21, 2, 4, 2.42, 2.5, 13.7, -0.16], ["Si", 0.08, 2, 4, 2.5, 2.61, 14.9, -0.13], ["Mo", 0.77, 2, 8, 2.42, 2.54, 14.5, 0.1], ["Si", 1.08, 2, 5, 2.54, 2.75, 13.9, -0.05], ["Si", 2.0, 2, 4, 2.5, 2.57, 15.5, -0.06], ["Mo", 1.7, 2, 9, 2.49, 2.62, 14.6, 0.26], ["Mo", 2.58, 2, 10, 2.55, 2.62, 13.7, 0.2], ["Si", 2.3, 2, 5, 2.49, 2.59, 13.0, -0.1], ["Si", 3.24, 2, 5, 2.56, 2.61, 13.5, -0.11], ["Si", 2.97, 2, 5, 2.55, 2.59, 13.3, -0.06], ["Mo", "bulk", null, 10, 2.6, 2.61, 13.3, 0.15], ["Si", "bulk", null, 5, 2.6, 2.61, 13.4, -0.08]]}, "r²SCAN_other_forms": [{"repeat_in_coincidence_cells": 2, "boundary_energy_J_m2": 2.17, "excess_volume_A3_per_A2": 0.27}, {"repeat_in_coincidence_cells": 1, "boundary_energy_J_m2": 2.205, "excess_volume_A3_per_A2": 0.57}], "r²SCAN_structure": {"about": "The relaxed bicrystal, in Cartesian Å. One boundary lies at z = 13.07, and the other at about 0.", "cell": [[4.517, 0.0, 0.0], [-0.021, 9.051, 0.0], [0.0, 0.0, 26.134]], "atoms": ["Si 0.12 8.99 0.08", "Mo 2.28 7.93 0.77", "Si 0.07 6.70 1.08", "Si 3.45 2.65 1.21", "Mo 1.17 1.67 1.70", "Si 2.26 5.75 2.00", "Si 3.41 0.49 2.30", "Mo 4.49 4.54 2.58", "Si 1.12 8.49 2.97", "Si 2.22 3.42 3.24", "Mo 3.37 7.35 3.63", "Si 0.01 2.25 3.91", "Si 1.10 6.23 4.26", "Mo 2.26 1.13 4.60", "Si 3.39 5.09 4.88", "Si 4.51 0.00 5.26", "Mo 1.11 3.96 5.53", "Si 2.26 7.92 5.87", "Si 3.37 2.82 6.20", "Mo -0.02 6.79 6.53", "Si 1.14 1.70 6.86", "Si 2.23 5.66 7.19", "Mo 3.40 0.56 7.54", "Si 0.00 4.52 7.81", "Si 1.10 8.48 8.19", "Mo 2.25 3.40 8.47", "Si 3.38 7.35 8.81", "Si 4.49 2.28 9.16", "Mo 1.11 6.23 9.44", "Si 2.28 1.11 9.83", "Si 3.37 5.09 10.10", "Mo -0.01 9.03 10.49", "Si 1.09 4.03 10.77", "Si 2.22 7.83 11.07", "Mo 3.34 2.86 11.37", "Si 1.06 1.87 11.85", "Si 4.42 6.88 11.99", "Mo 2.21 5.65 12.29", "Si 4.36 4.59 12.98", "Si 4.37 0.06 13.15", "Mo 2.22 1.12 13.84", "Si 4.43 2.35 14.15", "Si 1.05 6.40 14.28", "Mo 3.33 7.38 14.76", "Si 2.23 3.30 15.07", "Si 1.08 8.56 15.37", "Mo 0.01 4.51 15.64", "Si 3.38 0.57 16.04", "Si 2.27 5.63 16.31", "Mo 1.12 1.70 16.70", "Si 4.48 6.81 16.98", "Si 3.39 2.82 17.32", "Mo 2.24 7.92 17.67", "Si 1.11 3.96 17.95", "Si -0.01 9.05 18.32", "Mo 3.38 5.09 18.60", "Si 2.24 1.13 18.94", "Si 1.13 6.23 19.27", "Mo -0.01 2.26 19.60", "Si 3.36 7.35 19.93", "Si 2.27 3.39 20.26", "Mo 1.10 8.49 20.61", "Si 4.50 4.53 20.88", "Si 3.40 0.57 21.25", "Mo 2.25 5.66 21.53", "Si 1.11 1.70 21.88", "Si 0.00 6.77 22.22", "Mo 3.38 2.83 22.50", "Si 2.21 7.94 22.89", "Si 1.13 3.96 23.16", "Mo 4.50 0.02 23.56", "Si 3.40 5.02 23.83", "Si 2.27 1.22 24.13", "Mo 1.16 6.20 24.44", "Si 3.44 7.18 24.92", "Si 0.08 2.17 25.06", "Mo 2.29 3.40 25.36", "Si 0.13 4.46 26.05"]}, "run_times": ["search for the boundary's low forms, on the learned potential NEP89 (in LAMMPS) and the learned potential PET-MAD, 2 runs: 739 to 810 s each on 16 vCPUs (AMD EPYC, Intel Xeon).", "r²SCAN relaxation of the bulk, in our DFT code (3 atoms): 138 s on 16 vCPUs (AMD EPYC).", "r²SCAN relaxation of one form of the boundary, with single points of it and of the perfect crystal, in our DFT code, 4 runs (78 atoms): 192 to 239 s each on 16 vCPUs (AMD EPYC).", "r²SCAN relaxation of one form of the boundary, with single points of it and of the perfect crystal, in our DFT code (162 atoms): 330 s on 32 vCPUs (AMD EPYC).", "r²SCAN single points of the bicrystal and the perfect crystal, in our DFT code, 2 runs (78 atoms): 377 to 386 s each on 16 vCPUs (AMD EPYC).", "search for the weakest cut, on the learned potential PET-MAD (78 atoms): 75 s on 16 vCPUs (AMD EPYC).", "r²SCAN relaxation and single point of the cleaved cell, in our DFT code (78 atoms): 595 s on 16 vCPUs (AMD EPYC).", "PBEsol relaxation of the bulk, in our DFT code (3 atoms): 99 s on 16 vCPUs (AMD EPYC).", "PBEsol single points of the bicrystal and the perfect crystal, in our DFT code (78 atoms): 193 s on 16 vCPUs (AMD EPYC).", "PBEsol single point of the cleaved cell, in our DFT code (78 atoms): 206 s on 16 vCPUs (AMD EPYC).", "RPBE relaxation of the bulk, in our DFT code (3 atoms): 151 s on 16 vCPUs (AMD EPYC).", "RPBE single points of the bicrystal and the perfect crystal, in our DFT code (78 atoms): 228 s on 16 vCPUs (AMD EPYC).", "RPBE single point of the cleaved cell, in our DFT code (78 atoms): 253 s on 16 vCPUs (AMD EPYC).", "r²SCAN single points of the bicrystal and the perfect crystal, in our DFT code (162 atoms): 445 s on 32 vCPUs (AMD EPYC)."]}